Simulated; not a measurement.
{"formula": "MgV6Ge6", "space_group": "P6/mmm", "property": "plasma frequency and Fermi velocity", "method": {"name": "r²SCAN", "program": "The DFT code and BoltzTraP2 26.3.1", "known_error": "In our tests on 28 metals, its plasma frequencies missed the measured ones by 13% in the median and were mostly too high, most of all in the magnets Fe and FeSn, at 1.7 and 2.6 times the measured."}, "notes": ["BoltzTraP2 interpolated the bands from 585 irreducible k-points. The sums over the Fermi surface are at 300 K, without spin–orbit coupling. The plasma frequency is Drude's, unscreened. All electrons are taken to have one mean free path λ, which isn't calculated. Correlations that make electrons heavier are left out."], "values": {"plasma_frequency_eV": 2.74, "rms_fermi_velocity_1e5_m_per_s": 3.26, "resistivity_times_mean_free_path_1e-16_ohm_m2": 25.2, "lowest_plasma_frequency_eV": 2.18, "highest_plasma_frequency_eV": 2.98, "resistivity_times_mean_free_path_along_best_axis_1e-16_ohm_m2": 23.1, "resistivity_times_mean_free_path_along_worst_axis_1e-16_ohm_m2": 30.9}, "structure": {"cell": {"a": 5.171, "c": 8.532}, "sites": [["Mg", "1a", 0, 0, 0], ["V", "6i", 0.5, 0, 0.2505], ["Ge", "2c", "1/3", "2/3", 0], ["Ge", "2d", "1/3", "2/3", 0.5], ["Ge", "2e", 0, 0, 0.3019]], "relaxed_in": "r²SCAN", "starting_structure": "a guess, made by putting other elements into another crystal's structure, and relaxing or resizing it with learned potentials"}, "ground_state": {"method": "r²SCAN", "program": "dft", "energy_above_hull_meV_per_atom": 72, "magnetic_order": "none"}, "notes_on_the_results": {"notes": ["The plasma frequency is 2.98 eV in the ab plane and 2.18 along c, with a root mean square of 2.74. On their own k-mesh, these sums have 0.41 states per eV and atom at the Fermi level.", "The resistivity times λ is 23.1 × 10⁻¹⁶ Ω m² in the ab plane and 30.9 along c, with a harmonic mean of 25.2."]}, "run_times": {"this_property": ["r²SCAN single point with band energies (13 atoms, 320 k-points, bands at 48 k-points): 12 s on 4 vCPUs (AMD EPYC).", "r²SCAN single point with band energies, 6 runs (13 atoms, 320 k-points): from 10 s (bands at 105 k-points) to 59 s (bands at 320 k-points) on 16 vCPUs, summing to 2.1 min.", "BoltzTraP2, band interpolation and Boltzmann transport, 4 runs (13 atoms, 8 bands): from 4 s (48 irreducible k-points) to 6 s (585 irreducible k-points) on 4 vCPUs (Intel Xeon), summing to 18 s.", "Together these used 36 vCPU-minutes."]}}